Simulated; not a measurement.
{"reaction": "RhCp + PH3 → RhH(PH2)Cp", "what": "Oxidative addition in the gas: the metal inserts into the P–H bond of PH3.", "abbreviations": {"Cp": "cyclopentadienyl, C5H5"}, "about": "One reaction of two uncharged molecules in the gas. The first is a precursor for atomic layer or chemical vapour deposition, a fragment of one or the product of its earlier exchanges, and the other a co-reactant, etchant, by-product or radical that it may meet. Such reactions run where doses overlap, and are only analogues of those on a surface. The reaction was listed by rule, so the same pair may react faster in another way, and its molecules may never have been made. Each is taken as a monomer, though some, such as BH3 and many of Al's, dimerise. Formulas show which atoms are joined, and no multiple bonds.", "method": {"program": "PySCF 2.15.1, in Gaussian basis sets with density fitting. Elements beyond Kr have scalar-relativistic core potentials, and lighter ones no relativity.", "search": "The learned potential OrbMol-v2 searched each molecule's shapes, conformers and spins. It sought the path from random guesses with the bonds half made, and by drawing the free molecules together, and followed each saddle down on both sides. Isomers of one complex are taken to interconvert freely.", "structures": "The lowest few forms of each molecule and the lowest path's saddles were relaxed in ωB97X-D3(BJ), in def2-TZVP with def2-SVP on C and H. So were that path's intermediates, and the reactants' complex and the deepest one where the potential binds them by over 34 kJ/mol, in one whole spin. That functional also gave the harmonic vibrations (by finite differences), the dipoles, the Mayer bond orders and the Hirshfeld charges, whose free atoms are spherical, spin-restricted Hartree–Fock ones.", "energies": "Single points on those structures in def2-TZVPD, with no counterpoise correction. ωB97M-V is the main method, and each molecule has the spin that is lowest in it. Open shells are unrestricted, and so is a singlet saddle, pair's complex or molecule with a partly filled d shell, where ωB97X-D3(BJ) finds that lower. Those states were tested for stability only in that functional, from which the others start. The d⁰ molecules of Cr, Ru and Os were tested too, unless a doubt says otherwise, but are taken as open shells only where all four functionals prefer that by 8 kJ/mol or more, since exact exchange favours it. Other singlet molecules are restricted and untested. r²SCAN has no exact exchange, and usually puts barriers too low. Spin–orbit coupling is left out, but for the levels of free O, OH and halogen atoms, which are from separate first-order PBE0 runs in our DFT code.", "CCSD(T)": "On restricted Hartree–Fock orbitals with a frozen core, in def2-TZVPP, plus MP2's change on going to def2-QZVPP. It isn't extrapolated to a complete basis. Transition metals' outer s and p shells, and the d shells of Ga to Br and In to I, are correlated in these valence bases with no counterpoise correction, which overbinds their saddles and complexes (by up to 26 kJ/mol, or 39%, in a few tests in MP2).", "thermal_terms": "Ideal gases at 1 bar, of rigid rotors with unscaled harmonic vibrations, each in one conformer. The entropy of modes under about 100 cm⁻¹ is damped by Grimme's formula. All the methods share these terms.", "rates": "Transition-state theory from the free reactants over each saddle, with Eckart's tunnelling. That is in series with their meeting, as hard spheres 5 Å across, and with the products' parting, by detailed balance with such a meeting (or for a single product, with its falling apart at kT/h). They're forward rates, in the limit of high pressure, with any complex in a steady state. An error of 10 kJ/mol changes one eightfold at 300 °C. The shared entropies' error can be tenfold too, and isn't in the spread."}, "known_errors": ["Against measurements on small molecules, ωB97M-V missed three of our five marks. Its reaction enthalpies are off by 7 kJ/mol on average (8%) in 27 cases with no transition metal, which passed, and by 20 (24%) in 14 with one, which missed. Its 16 rates of abstraction are off threefold on average, which passed. Its 12 other rates are off twentyfold, and their changes between like cases by 106%, which missed. The worst are its only two of transition metals: Ti(NMe2)4 with NH3 is ten million times too slow, for no known reason, and Fe(CO)4 with H2, which changes spin, 20,000 times too fast. Its 20 activation energies are off by 7 kJ/mol (42%), which missed. In that order CCSD(T), which lacks that Ti case, is off by 6%, 16%, elevenfold, eightfold and 21%. Four more cases have no calculated rate. Nearly all the rates are of silanes and germanes, and none is of Mo, W, Ru, Rh or Ir, nor of an exchange between centres, a silylation, an addition to an oxo or a transfer of O.", "In 47 random cases with a rate, most of them small, a separate search from other random starts gave one over ten times higher in 1 (2%), by 300,000 times, and over ten times lower in 2.", "DFT refines only the potential's lowest saddle for a stage, unless that fails. "], "molecules": {"RhCp": {"spin": "triplet", "other_spins_over_it_kJ_mol": {"singlet, as one determinant that mixes spins (⟨S²⟩ is 1.01 in ωB97M-V), so the pure spin's gap can be twice this": {"ωB97M-V": 27.8, "PW6B95-D3(BJ)": 25.3, "PBE0-D3(BJ)": 26.3, "r²SCAN-D4": 24.7}}, "charges_e": ["Rh +0.23"], "dipole_D": 1.63, "symmetry_number": 5}, "PH3": {"spin": "singlet", "reacting_bonds": ["P–H 1.42 Å, order 0.98"], "charges_e": ["P +0.02"], "dipole_D": 0.72, "symmetry_number": 3}, "RhH(PH2)Cp": {"spin": "singlet", "reacting_bonds": ["Rh–P 2.11 Å, order 1.40", "Rh–H 1.56 Å, order 0.81"], "charges_e": ["Rh +0.18"], "dipole_D": 1.73, "symmetry_number": 1}}, "the_parted_bond_in_the_product": "P–H 2.32 Å, order 0.11", "reaction_enthalpy_at_298_K_kJ_mol": {"ωB97M-V": -157.3, "PW6B95-D3(BJ)": -173.4, "PBE0-D3(BJ)": -188.2, "r²SCAN-D4": -234.3, "CCSD(T)": -214.4, "range": "77.0 kJ/mol, 40% of their mean size", "signs": "agree"}, "of_which_zero_point_kJ_mol": 8.9, "reaction_entropy_at_298_K_J_mol_K": -148.5, "ωB97M-V_reaction_free_energy_at_1_bar_kJ_mol": {"100 °C": -101.3, "200 °C": -85.8, "300 °C": -70.3, "400 °C": -55.0}, "paths": [{"whole_spin": "singlet", "tries": 80, "path": "The lowest found. A lower one may exist.", "stages": [{"no_barrier": "On the potential the free reactants can fall together into the product with no barrier. ωB97X-D3(BJ) single points at 22 places on that approach, from +49 to -180 kJ/mol over those molecules in their lowest spins, show none over 4 kJ/mol, though one between two of them wouldn't show, and that functional and basis tend to bind more than ωB97M-V does."}]}, {"whole_spin": "triplet", "tries": 160, "path": "The lowest found. A lower one may exist.", "stages": [{"no_saddle_in_DFT": "On the potential the free reactants can fall together into an intermediate with both the old and the new bonds with no barrier. ωB97X-D3(BJ) single points at 20 places on that approach, from -6 to -112 kJ/mol over those molecules in their lowest spins, rise by 4 kJ/mol, so there may be a barrier of up to about that, but a search from their top found no saddle of this reaction."}, {"saddle_between": "an intermediate with both the old and the new bonds and the product, by descents in DFT", "imaginary_mode_cm-1": "113i", "enthalpy_over_the_free_reactants_at_298_K_kJ_mol": {"ωB97M-V": -97.9, "PW6B95-D3(BJ)": -110.7, "PBE0-D3(BJ)": -129.6, "r²SCAN-D4": -168.6, "CCSD(T)": -128.3, "range": "70.7 kJ/mol, 56% of their mean size", "signs": "agree"}, "of_which_zero_point_kJ_mol": 2.1, "entropy_at_298_K_J_mol_K": -136.9, "parting": ["P–H 2.05 Å, order 0.28"], "forming": ["Rh–P 2.21 Å, order 1.00", "Rh–H 1.59 Å, order 0.68"], "charge_on_the_first_reactants_atoms_e": 0.09, "spin_on_them": 1.47, "structure_Å": "Rh 0.00 0.00 0.00; C -0.04 0.65 2.20; H 0.61 0.21 2.95; C 0.28 1.77 1.36; H 1.20 2.35 1.40; C -0.87 2.04 0.54; H -0.95 2.84 -0.19; C -1.86 1.07 0.83; H -2.84 1.00 0.37; C -1.35 0.21 1.86; H -1.88 -0.63 2.31; P -0.29 -1.24 -1.80; H 0.88 -1.73 -2.43; H 0.78 0.43 -1.31; H -0.81 -0.59 -2.94"}], "lowest_complexes_found": [{"what": "the reactants' complex", "enthalpy_over_the_free_reactants_at_298_K_kJ_mol": {"ωB97M-V": -139.4, "PW6B95-D3(BJ)": -145.5, "PBE0-D3(BJ)": -160.8, "r²SCAN-D4": -183.5, "range": "44.1 kJ/mol, 28% of their mean size", "signs": "agree"}, "entropy_at_298_K_J_mol_K": -133.4, "parting": ["P–H 1.41 Å, order 0.94"], "forming": ["Rh–P 2.25 Å, order 0.87", "Rh–H 3.14 Å, order 0.00"], "charge_on_the_first_reactants_atoms_e": -0.08, "spin_on_them": 1.89}, {"what": "an intermediate with both the old and the new bonds", "enthalpy_over_the_free_reactants_at_298_K_kJ_mol": {"ωB97M-V": -99.0, "PW6B95-D3(BJ)": -111.6, "PBE0-D3(BJ)": -126.8, "r²SCAN-D4": -157.0, "range": "58.0 kJ/mol, 47% of their mean size", "signs": "agree"}, "entropy_at_298_K_J_mol_K": -130.1, "parting": ["P–H 1.62 Å, order 0.60"], "forming": ["Rh–P 2.27 Å, order 0.79", "Rh–H 1.70 Å, order 0.39"], "charge_on_the_first_reactants_atoms_e": 0.04, "spin_on_them": 1.69}]}], "rates": {"whole_spin": "singlet", "no_saddle": "The methods enter only by the reaction's free energy, so their agreement says nothing of the rate's error.", "°C": [100, 200, 300, 400], "log10_rate_constant_cm3_per_molecule_and_s": {"hard spheres": [-9.4, -9.3, -9.3, -9.3]}, "ωB97M-V_log10_chance_per_collision": [0.0, 0.0, 0.0, 0.0], "ωB97M-V_limited_at_300_°C_by": "the reactants' meeting, so this is only a ceiling, and the need to line up can make the real rate far lower"}, "doubts": ["A single product has to lose its energy in collisions, so at a reactor's low pressure the rate can be far lower, or the product may fall apart in another way.", "Some of these results are doubtful; see the notes after them."], "notes_on_the_results": {"doubts": ["A stage of the triplet path has no saddle in DFT, and its rate takes that stage to be no bottleneck.", "The rate is the singlet path's, which the reactants in their lowest spins can reach only by a change of spin. That crossing wasn't calculated, and can make it far slower."]}, "run_times": ["search over shapes, conformers and spins, with the learned potential OrbMol-v2, 3 runs (4 to 15 atoms): 14 to 92 s each on 4 vCPUs (AMD EPYC, Intel Xeon).", "ωB97X-D3(BJ) relaxations and vibrations, and single points in four functionals, in PySCF, 2 runs (11 to 15 atoms): 617 to 2,114 s each on 8 vCPUs (AMD EPYC).", "ωB97X-D3(BJ) relaxations and vibrations, and single points in four functionals, in PySCF (4 atoms): 21 s on 4 vCPUs (AMD EPYC).", "search for a reaction's path, with the learned potential OrbMol-v2, 3 runs (15 atoms): 190 to 362 s each on 16 vCPUs (AMD EPYC, Intel Xeon).", "ωB97X-D3(BJ) single points along a path, in PySCF (15 atoms): 979 s on 8 vCPUs (Intel Xeon).", "ωB97X-D3(BJ) single points along a path, and a saddle search from its top, in PySCF (15 atoms): 3,974 s on 8 vCPUs (Intel Xeon).", "ωB97X-D3(BJ) saddle search and vibrations, and single points in four functionals, in PySCF (15 atoms): 2,154 s on 8 vCPUs (AMD EPYC).", "ωB97X-D3(BJ) relaxation of a complex, its vibrations, and single points in four functionals, in PySCF, 2 runs (15 atoms): 1,714 to 2,072 s each on 8 vCPUs (AMD EPYC).", "CCSD(T) in a triple-zeta basis, and MP2 in that and a quadruple-zeta one, in PySCF (15 atoms): 23,250 s on 32 vCPUs (Intel Xeon).", "CCSD(T) in a triple-zeta basis, and MP2 in that and a quadruple-zeta one, in PySCF, 2 runs (11 to 15 atoms): 2,822 to 3,381 s each on 16 vCPUs (AMD EPYC).", "CCSD(T) in a triple-zeta basis, and MP2 in that and a quadruple-zeta one, in PySCF (4 atoms): 7 s on 4 vCPUs (AMD EPYC)."]}